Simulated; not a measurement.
{"property": "nucleation of a metal on a surface: a small cluster, flat against heaped", "metal": "Co", "atoms": 2, "substrate": "monolayer 1T-HfS₂", "series": ["Co clusters on monolayer 1T-HfS₂, by the number of atoms", "Clusters of 2 atoms on monolayer 1T-HfS₂, by the metal", "Clusters of 2 Co atoms, by the substrate"], "slab": "It's one free-standing layer. Its cell has 48 atoms.", "method": "Plane-wave PAW DFT, with a dipole correction, a 2×2 k-mesh and 0.03 eV of Gaussian smearing, from which the energies are extrapolated to none. r²SCAN+rVV10 (cutoff 510 eV) chose the structures. PBEsol (420 eV) and rev-vdW-DF2 (420 eV) relaxed those again wherever they give a value, with no wider search. Each of these has its own lattice constant. HSE06+D3(BJ) (420 eV) gives single points on r²SCAN+rVV10's structures. In the DFT code each final energy had a search for lower electronic states with collinear spins, which doesn't try every magnetic order. There is no spin–orbit, zero-point or thermal term, and no vibrations were calculated. The free atom is in each method's lowest state, which needn't be the real atom's.", "search": "The learned potentials PET-MAD-S v1.6.0 and PET-OMat-S v1.0.0 (with D3) and a third one relaxed 350 random, grown and altered starts, and any that split or came within 4.3 Å of its periodic image was dropped. r²SCAN+rVV10 at 450 eV on a 1×1 k-mesh shifted off Γ began to relax 17 of their low structures, and went on with 9, of which 5 had the full settings. A potential also chose some of the relaxations' steps, but every structure here ends on DFT's own forces (at most 0.06 eV/Å, or 0.08 in the other relaxed methods).", "definitions": "A cluster is heaped if an atom sits on top of others, or stands over 1.2 Å above one and clearly further from the slab, so an upright one counts. Any other is called flat, and can be tilted, puckered or even three-dimensional. Either may be a saddle. One under which a bond of the slab has parted counts apart, as reacted. Reactions, alloying and defects weren't searched for. But for their difference, the energies are of the lower of flat and heaped, and a positive binding is a gain.", "known_errors": "This method missed our own marks against measurements. In r²SCAN+rVV10, dimers' binding on metals had a median error of 47% (0.09 eV; always guessing the measured median gives 34%), too strong in 6 of 14, with the right sign in 10 of 11 changes over 0.1 eV. Lone atoms' binding, nearly all on metals, had a median error of 26% (0.53 eV; always guessing the measured median gives 15%), too strong in 21 of 26, with the right sign in 48 of 62 changes over 0.1 eV. Whether the flat cluster of six is the lower gave the observed wetting in 50 of 59 pairs, and wrongly said 'wets' in 9 and 'does not wet' in 0, while guessing that metals alone are wetted gets 50. No nitride, silica or passivated face was among these. A search of twice the effort from another seed, on 25 random pairs of this sort, ended over 0.1 eV lower for 8 of 129 structures and as much higher for 1 (by at most 1.2 eV, or 11% of that one's binding against free atoms). It found 6 forms that the first hadn't, and missed 3. With a denser mesh (and a metal one layer thicker) or a wider sheet, the binding per atom of 12 clusters of four against free atoms moved by at most 0.09 eV (2%). Heaped less flat moved by at most 0.11 eV (10% of its mean size), but for one case whose new search missed the lowest heap, by 2.0 eV.", "doubts": ["Some of these results are doubtful; see the notes after them."], "energies_eV": {"heaped less flat, for the whole cluster (positive if flat is lower)": {"r²SCAN+rVV10": 1.44, "PBEsol": 2.07, "rev-vdW-DF2": 1.68, "HSE06+D3(BJ)": 1.03}, "binding per atom, against lone adatoms": {"r²SCAN+rVV10": -0.22, "PBEsol": -0.2, "rev-vdW-DF2": -0.15, "HSE06+D3(BJ)": -0.22}, "binding of the last atom, against a lone adatom": {"r²SCAN+rVV10": -0.44, "PBEsol": -0.4, "rev-vdW-DF2": -0.31, "HSE06+D3(BJ)": -0.44}, "energy per atom over the bulk metal": {"r²SCAN+rVV10": 1.57, "PBEsol": 1.17, "rev-vdW-DF2": 1.34}, "binding per atom, against free atoms": {"r²SCAN+rVV10": 3.32, "PBEsol": 4.65, "rev-vdW-DF2": 3.83, "HSE06+D3(BJ)": 2.37}}, "agreement_on_the_sign": {"heaped less flat, for the whole cluster (positive if flat is lower)": "all 4 methods agree", "binding per atom, against lone adatoms": "all 4 methods agree"}, "reacted_over_the_lowest_intact_in_r²SCAN+rVV10_eV": -0.34, "structures_in_r²SCAN+rVV10": {"surface_cell_ang": [[14.53, 0.0], [7.27, 12.59]], "flat": {"shape": "a line", "raised_atoms": 0, "distances_between_neighbours_ang": [2.37], "each_atom's_nearest_in_the_slab_ang": ["S 2.12, S 2.18, S 2.19", "S 2.20, S 2.33, S 2.33"], "heights_over_the_clean_slab's_highest_atom_but_H_ang": [0.29, 0.87], "largest_move_of_a_slab_atom_but_H_ang": 0.25, "bader_charge_e": 0.66, "atoms'_Hirshfeld_moments_muB": [0.4, 1.8], "moment_of_the_cell_muB": 2.0, "highest_filled_and_lowest_empty_level_on_the_mesh_from_the_vacuum_eV": [-5.16, -4.72], "binding_within_the_cluster_lifted_off_and_frozen_eV": 1.9, "binding_of_that_frozen_cluster_to_the_slab_eV": 4.75, "distance_to_its_periodic_image_ang": 12.6, "atoms_from_its_middle_ang": ["Co 0.00 1.15 -0.29", "Co 0.00 -1.15 0.29"], "nearest_slab_atoms_ang": ["S 0.00 3.25 -0.55", "S -1.85 0.01 -0.51", "S 1.85 0.01 -0.51", "S 0.00 -3.16 -0.58", "Hf 0.00 -0.92 -2.26", "Hf -1.79 2.14 -2.04", "Hf 1.79 2.14 -2.04", "S 0.00 1.15 -3.64"]}, "heaped": {"shape": "a line", "raised_atoms": 1, "distances_between_neighbours_ang": [2.31], "each_atom's_nearest_in_the_slab_ang": ["S 2.31", "S 2.18, S 2.19, S 2.19"], "heights_over_the_clean_slab's_highest_atom_but_H_ang": [2.24, 0.48], "largest_move_of_a_slab_atom_but_H_ang": 0.09, "bader_charge_e": 0.59, "atoms'_Hirshfeld_moments_muB": [2.7, 1.2], "moment_of_the_cell_muB": 4.0, "highest_filled_and_lowest_empty_level_on_the_mesh_from_the_vacuum_eV": [-5.12, -4.74], "binding_within_the_cluster_lifted_off_and_frozen_eV": 1.95, "binding_of_that_frozen_cluster_to_the_slab_eV": 3.26, "distance_to_its_periodic_image_ang": 13.4, "atoms_from_its_middle_ang": ["Co 0.00 0.75 0.88", "Co 0.00 -0.75 -0.88"], "nearest_slab_atoms_ang": ["S 0.00 1.38 -1.34", "S 1.83 -1.85 -1.33", "S -1.83 -1.85 -1.33", "Hf 1.80 0.25 -2.85", "Hf -1.80 0.25 -2.85", "Hf 0.00 -2.87 -2.82"]}, "reacted": {"shape": "a line", "distances_between_neighbours_ang": [2.93], "each_atom's_nearest_in_the_slab_ang": ["S 2.15, S 2.22, S 2.37", "S 2.20, S 2.23, S 2.36, S 2.51"], "heights_over_the_clean_slab's_highest_atom_but_H_ang": [0.17, -0.15], "slab_bonds_parted": {"Hf–S": 1}, "largest_move_of_a_slab_atom_but_H_ang": 0.65, "bader_charge_e": 0.52, "atoms'_Hirshfeld_moments_muB": [1.2, 1.4], "moment_of_the_cell_muB": 2.0, "highest_filled_and_lowest_empty_level_on_the_mesh_from_the_vacuum_eV": [-5.61, -4.94], "distance_to_its_periodic_image_ang": 11.6, "atoms_from_its_middle_ang": ["Co -1.45 0.01 0.16", "Co 1.45 -0.01 -0.16"], "nearest_slab_atoms_ang": ["S -0.01 -1.56 0.38", "S -1.83 2.19 -0.04", "S 1.71 2.20 -0.06", "S 3.57 -1.01 0.08", "S -3.60 -0.99 0.04", "S 1.74 -0.07 -2.66", "Hf -0.20 1.23 -1.77", "Hf 1.81 -2.30 -1.38", "Hf -1.78 -2.05 -1.47", "Hf 3.65 1.12 -1.41", "Hf -3.62 1.04 -1.50", "S -1.90 -0.02 -3.11"]}}, "states_in_HSE06+D3(BJ)": {"flat": {"moment_of_the_cell_muB": 2.0, "highest_filled_and_lowest_empty_level_on_the_mesh_from_the_vacuum_eV": [-5.09, -4.51]}, "heaped": {"moment_of_the_cell_muB": 4.0, "highest_filled_and_lowest_empty_level_on_the_mesh_from_the_vacuum_eV": [-4.71, -4.43]}, "clean slab": {"band_edges_from_the_vacuum_on_a_3x3_mesh_through_Gamma_eV": [-7.02, -4.89]}, "D3's_part_of_heaped_less_flat_which_can_jump_with_coordination_eV": 0.08}, "lone_adatom": {"binding_against_the_free_atom_eV": {"r²SCAN+rVV10": 3.54, "PBEsol": 4.85, "rev-vdW-DF2": 3.99, "HSE06+D3(BJ)": 2.59}, "in_r²SCAN+rVV10": {"each_atom's_nearest_in_the_slab_ang": ["S 2.17, S 2.18, S 2.19"], "heights_over_the_clean_slab's_highest_atom_but_H_ang": [0.43], "largest_move_of_a_slab_atom_but_H_ang": 0.07, "bader_charge_e": 0.39, "atoms'_Hirshfeld_moments_muB": [1.3], "moment_of_the_cell_muB": 1.0, "highest_filled_and_lowest_empty_level_on_the_mesh_from_the_vacuum_eV": [-5.41, -4.93]}}, "free_atom's_unpaired_electrons": {"r²SCAN+rVV10": 3.0, "PBEsol": 3.0, "rev-vdW-DF2": 3.0, "HSE06+D3(BJ)": 3.0}, "bulk_metal_cohesive_energy_eV": {"r²SCAN+rVV10": 4.89, "PBEsol": 5.82, "rev-vdW-DF2": 5.17}, "fcc_Co_over_the_hcp_that_is_the_reference_eV": {"r²SCAN+rVV10": -0.04, "PBEsol": 0.02, "rev-vdW-DF2": 0.02}, "clean_slab_in_r²SCAN+rVV10": {"band_edges_from_the_vacuum_on_a_3x3_mesh_through_Gamma_eV": [-6.71, -5.08]}, "notes_on_the_results": {"doubts": ["With 2 Co a reacted structure lies lower in r²SCAN+rVV10, so the intact ones that the energies use are only metastable."]}, "run_times": ["relaxations with a learned potential, and not DFT, 6 runs (49 to 50 atoms): 1 to 9 s each on one shared H100.", "search for a cluster's structures on the learned potential PET-MAD-S v1.6.0, 2 runs (49 to 50 atoms): 138 to 358 s each on 8 vCPUs (AMD EPYC).", "search for a cluster's structures on the learned potential PET-OMat-S v1.0.0, 2 runs (49 to 50 atoms): 126 to 192 s each on 8 vCPUs (AMD EPYC).", "r²SCAN+rVV10 points of a first look at a cluster, in the DFT code, 8 runs (49 to 50 atoms): 121 to 551 s each on 8 vCPUs (AMD EPYC, AMD EPYC 9755, Intel Xeon).", "r²SCAN+rVV10 points of a first look at a cluster (first steps chosen on PET-MAD-S v1.6.0, corrected to them), in the DFT code, 7 runs (49 to 50 atoms): 122 to 657 s each on 8 vCPUs (AMD EPYC, AMD EPYC 9755, Intel Xeon).", "r²SCAN+rVV10 points of a first look at a cluster (first steps chosen on PET-OMat-S v1.0.0, corrected to them), in the DFT code, 8 runs (49 to 50 atoms): 147 to 664 s each on 8 vCPUs (AMD EPYC, Intel Xeon).", "r²SCAN+rVV10 points that relax a cluster, in the DFT code, 3 runs (50 atoms): 117 to 548 s each on 8 vCPUs (AMD EPYC, AMD EPYC 9755, Intel Xeon).", "r²SCAN+rVV10 points that relax a cluster (first steps chosen on PET-OMat-S v1.0.0, corrected to them), in the DFT code, 3 runs (50 atoms): 114 to 1,136 s each on 8 vCPUs (AMD EPYC, Intel Xeon).", "r²SCAN+rVV10 points that relax a cluster (first steps chosen on PET-MAD-S v1.6.0, corrected to them), in the DFT code, 3 runs (50 atoms): 263 to 466 s each on 8 vCPUs (AMD EPYC, Intel Xeon).", "r²SCAN+rVV10 points that relax a cluster, with the search for lower states, in the DFT code, 3 runs (50 atoms): 441 to 2,775 s each on 16 vCPUs (AMD EPYC).", "r²SCAN+rVV10 points that relax a cluster, with the search for lower states (first steps chosen on PET-OMat-S v1.0.0, corrected to them), in the DFT code, 2 runs (49 to 50 atoms): 393 to 571 s each on 16 vCPUs (AMD EPYC).", "r²SCAN+rVV10 points that relax a cluster, with the search for lower states (first steps chosen on PET-MAD-S v1.6.0, corrected to them), in the DFT code (50 atoms): 501 s on 16 vCPUs (AMD EPYC).", "PBEsol points that relax a cluster, with the search for lower states, in the DFT code, 2 runs (50 atoms): 258 to 336 s each on 16 vCPUs (AMD EPYC, Intel Xeon).", "rev-vdW-DF2 points that relax a cluster, with the search for lower states, in the DFT code, 2 runs (50 atoms): 390 to 766 s each on 16 vCPUs (Intel Xeon).", "HSE06+D3(BJ) single point of a cluster on its slab, with the search for lower states, in the DFT code, 3 runs (49 to 50 atoms): 1,578 to 3,679 s each on 32 vCPUs (AMD EPYC 9755, Intel Xeon).", "r²SCAN+rVV10 single points of a cluster lifted off its slab, with the search for lower states, in the DFT code, 2 runs (2 atoms): 377 to 952 s each on 8 vCPUs (AMD EPYC 9755, Intel Xeon).", "r²SCAN+rVV10 scan of a sheet's lattice constant in the DFT code (3 atoms): 15 s on 8 vCPUs (AMD EPYC).", "r²SCAN+rVV10 relaxation of a clean slab (48 atoms): 117 s on 16 vCPUs (AMD EPYC).", "test of whether clusters break a slab's bonds, on the learned potential PET-MAD-S v1.6.0 (52 atoms): 130 s on 4 vCPUs (AMD EPYC).", "test of whether clusters break a slab's bonds, on the learned potential PET-OMat-S v1.0.0 (52 atoms): 88 s on 4 vCPUs (AMD EPYC).", "drawing of a cluster's random starts, 14 runs (49 to 54 atoms): 2 to 3 s each on 4 vCPUs (AMD EPYC).", "PBEsol scan of a sheet's lattice constant in the DFT code (3 atoms): 12 s on 8 vCPUs (AMD EPYC).", "PBEsol relaxation of a clean slab, 2 runs (48 atoms): 10 to 64 s each on 16 vCPUs (AMD EPYC).", "PBEsol points that relax a cluster, with the search for lower states (first steps chosen on PET-OMat-S v1.0.0, corrected to them), in the DFT code (49 atoms): 229 s on 16 vCPUs (AMD EPYC).", "rev-vdW-DF2 scan of a sheet's lattice constant in the DFT code (3 atoms): 22 s on 8 vCPUs (AMD EPYC).", "rev-vdW-DF2 relaxation of a clean slab, 2 runs (48 atoms): 16 to 144 s each on 16 vCPUs (AMD EPYC).", "rev-vdW-DF2 points that relax a cluster, with the search for lower states (first steps chosen on PET-OMat-S v1.0.0, corrected to them), in the DFT code (49 atoms): 190 s on 16 vCPUs (Intel Xeon).", "r²SCAN+rVV10 single point of a clean slab, with the search for lower states, in the DFT code (48 atoms): 183 s on 16 vCPUs (AMD EPYC).", "r²SCAN+rVV10 states of a free atom in the DFT code (1 atoms): 152 s on 8 vCPUs (AMD EPYC).", "r²SCAN+rVV10 relaxation of a bulk metal in the DFT code, 2 runs (1 to 2 atoms): 13 to 14 s each on 8 vCPUs (AMD EPYC).", "r²SCAN+rVV10 single point of a clean slab, for its band edges, in the DFT code (48 atoms): 10 s on one H200.", "PBEsol single point of a clean slab, with the search for lower states, in the DFT code (48 atoms): 49 s on 16 vCPUs (AMD EPYC).", "PBEsol states of a free atom in the DFT code (1 atoms): 26 s on 8 vCPUs (AMD EPYC).", "PBEsol relaxation of a bulk metal in the DFT code, 2 runs (1 to 2 atoms): 9 to 10 s each on 8 vCPUs (AMD EPYC).", "rev-vdW-DF2 single point of a clean slab, with the search for lower states, in the DFT code (48 atoms): 61 s on 16 vCPUs (AMD EPYC).", "rev-vdW-DF2 states of a free atom in the DFT code (1 atoms): 109 s on 8 vCPUs (AMD EPYC).", "rev-vdW-DF2 relaxation of a bulk metal in the DFT code, 2 runs (1 to 2 atoms): 8 to 12 s each on 8 vCPUs (AMD EPYC).", "HSE06+D3(BJ) single point of a clean slab, with the search for lower states, in the DFT code (48 atoms): 37 s on one H200.", "HSE06+D3(BJ) states of a free atom in the DFT code (1 atoms): 49 s on 8 vCPUs (AMD EPYC).", "HSE06+D3(BJ) single point of a clean slab, for its band edges, in the DFT code (48 atoms): 12 s on one H200."]}